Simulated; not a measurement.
{"series": "Adsorption of oxidants on Pt(111), with a quarter layer of O in fcc hollows (2×2)", "what_changes": "the oxidant", "about": "These values are gathered from the members' own records, and the series may have further members that aren't given here. A pair of members is compared in the methods that have both. The methods disagree on it if two put it in opposite orders, each by more than any stated margin, and it's otherwise too close to tell if one is within that margin. Signs are counted likewise. A percentage is null where the mean size is within the margin. Agreement between methods doesn't show that they're right.", "quantities": [{"quantity": "adsorption energy, in eV", "methods_and_checks": ["Plane-wave PAW DFT, with one adsorbate in a periodic slab's cell. A learned potential proposed the poses, r²SCAN+rVV10 relaxed the best, and the other functionals took its lowest structure, which they relaxed again on metals and left as it was elsewhere, so another form may be lower in them. Each value is for the lowest structure found in which the adsorbate stays whole, counted from the clean slab and the free adsorbate, and is negative for binding. A member that reacted in every start, or in effect in its lowest structure, is missing. Reactions weren't searched for and no barrier was calculated, so a member with no remark on a lower product may be only metastable too. Members can also differ in their cell, as each one's coverage shows, and unlike surfaces in their slab's thickness and in how fully they're ended."], "members": [{"member": "H2O", "note": "0.9 per nm²; O bonded to the surface's Pt at 2.32 Å; its class is unchecked against measurements", "r²SCAN+rVV10": -0.62, "rev-vdW-DF2": -0.48, "vdW-DF2": -0.36, "RPBE": -0.09}, {"member": "O2", "note": "0.9 per nm²; O bonded to the surface's Pt at 2.10 Å; its class is unchecked against measurements", "r²SCAN+rVV10": -0.39, "rev-vdW-DF2": -0.42, "vdW-DF2": -0.33, "RPBE": 0.05}, {"member": "O3", "note": "0.9 per nm²; O bonded to the surface's Pt at 2.01 Å, with 2 Pt–O bonds of the slab opened; the search also met a lower product of a reaction, at -2.54 eV in r²SCAN+rVV10; its class is unchecked against measurements", "r²SCAN+rVV10": -1.69, "rev-vdW-DF2": -1.36, "vdW-DF2": -1.26}], "agreement": {"margin": 0.05, "all methods": {"on_each_member's_sign": {"agree": 2, "disagree": 0, "too_close_to_tell": 1}, "on_each_pair's_order": {"agree": 2, "disagree": 0, "too_close_to_tell": 1}}, "rev-vdW-DF2 against r²SCAN+rVV10": {"on_each_member's_sign": {"agree": 3, "disagree": 0}, "on_each_pair's_order": {"agree": 3, "disagree": 0}, "mean_difference": 0.147, "mean_absolute_difference_as_percent_of_the_mean_size": 18.5, "mean_absolute_difference_in_changes_between_members_as_percent_of_their_mean_size": 27.7}, "vdW-DF2 against r²SCAN+rVV10": {"on_each_member's_sign": {"agree": 3, "disagree": 0}, "on_each_pair's_order": {"agree": 2, "disagree": 0, "too_close_to_tell": 1}, "mean_difference": 0.25, "mean_absolute_difference_as_percent_of_the_mean_size": 27.8, "mean_absolute_difference_in_changes_between_members_as_percent_of_their_mean_size": 28.5}, "RPBE against r²SCAN+rVV10": {"on_each_member's_sign": {"agree": 1, "disagree": 0, "too_close_to_tell": 1}, "on_each_pair's_order": {"agree": 1, "disagree": 0}, "mean_difference": 0.485, "mean_absolute_difference_as_percent_of_the_mean_size": 96.0, "mean_absolute_difference_in_changes_between_members_as_percent_of_their_mean_size": 39.1}}}]}